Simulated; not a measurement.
{"formula": "Y3PdCd3Ge2", "space_group": "P-62m", "property": "Bader charges", "method": {"name": "r²SCAN, with Bader's analysis of the density", "program": "our DFT code", "known_error": "In our tests on over 100 crystals, our DFT code's and VASP's mean charges of an element differed by 0.01 e in the median, and by about 0.3 e at most, in perchlorates, where our DFT code's match a calculation with all the electrons."}, "notes": ["A Bader charge is not an oxidation state: in a salt it's usually smaller, and in an alloy it also counts how the atoms share the space.", "Our own script averages the atoms' charges, and gives any maximum of the density on a bond between two like atoms of a non-metal or metalloid to those atoms.", "Electrons between the atoms, as in an electride, count as an atom's unless the density has a maximum there."], "values": {"mean_charges_e": {"Y": 1.66, "Pd": -1.21, "Cd": -0.2, "Ge": -1.58}, "mean_basin_volumes_Å3": {"Y": 16.6, "Pd": 23.4, "Cd": 22.0, "Ge": 28.3}}, "structure": {"cell": {"a": 7.291, "c": 4.255}, "sites": [["Y", "3f", 0.4115, 0, 0], ["Pd", "1a", 0, 0, 0], ["Cd", "3g", 0.7547, 0, 0.5], ["Ge", "2d", "1/3", "2/3", 0.5]], "relaxed_in": "r²SCAN", "starting_structure": "a guess, made by putting other elements into another crystal's structure, and relaxing or resizing it with learned potentials"}, "ground_state": {"method": "r²SCAN", "program": "our DFT code", "energy_above_hull_meV_per_atom": 0, "magnetic_order": "none"}, "run_times": {"this_property": ["Our DFT code, r²SCAN single point with Bader charges (9 atoms, 588 k-points): 50 s on 4 vCPUs (Intel Xeon)."]}}